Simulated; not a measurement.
{"property": "segregation of a dopant, solute or vacancy to a planar fault", "host": "ZnO", "host_structure": "wurtzite", "fault": "prismatic stacking fault on (1 1 -2 0), with a shift of 1/2[1 -1 0 1]", "guest": "Sb on a site of O, at a charge of −1", "series": ["Guests on sites of O at the prismatic stacking fault on (1 1 -2 0), with a shift of 1/2[1 -1 0 1] in wurtzite ZnO"], "definition": "A segregation energy is that of the cell with the guest at a site, less that with it at the reference, 12.2 Å from the fault's middle. A negative one means that the fault binds the guest. The cell has a uniform background of opposite charge, and no free carriers. The record is for this charge alone, which needn't be the stable one.", "method": "r²SCAN, with plane waves and PAW, in a fixed periodic cell of 240 sites, in which the faults lie 24 Å apart and the guest 10.4 Å from its images. The learned potential PET-MAD, which knows no charge, relaxed 24 starts, with the guest or its neighbours pushed off each site. r²SCAN relaxed every atom, from each ideal site and from a form off it, shaken and without symmetry. The plane waves faded out smoothly about a cutoff of 540 eV, with Gaussian smearing of 0.01 eV, and energies are taken to zero width. The k-mesh was 2×2×1, shifted off Γ. The DFT code's search for lower electronic states ran on each final structure, and included magnetic ones. HSE06 and PBEsol repeated the main sites as single points on r²SCAN's structures, at 510 and 510 eV. The structures were scaled by 0.999 for PBEsol, which brings the pure host to that functional's own volume. There is no spin–orbit coupling, and no vibration or temperature. Neighbours are listed out to 2.40 Å, or to 1.22 times the nearest one's distance if that is more.", "known_errors": "No segregation energy has been checked against a measurement. Wider or longer cells moved ten guests' energies by 0.003 eV (3%) on average, and at most by 0.019. A search with about three times the starts, and harder shakes, changed one of 32 cases drawn at random by over 0.01 eV: an interstitial H, by 0.08. None of those guests had a lone pair.", "segregation_energy_on_the_site_nearest_the_fault's_middle_eV": {"r2SCAN": -0.838, "HSE06": -0.879, "PBEsol": -0.788}, "agreement": "The methods agree on the sign. They span 0.091, or 11% of their mean size.", "sites": [{"height_ang": -0.93, "segregation_energy_eV": {"r2SCAN": -0.838, "HSE06": -0.879, "PBEsol": -0.788}, "r2SCAN": {"without_the_guest": {"neighbours_ang": "1 Zn at 1.936, 1 Zn at 1.970, 1 Zn at 1.975, 1 Zn at 2.062", "bader_charge_e": -1.29}, "neighbours_ang": "1 Zn at 2.465, 1 Zn at 2.472, 1 Zn at 2.505, 1 Zn at 2.725, 1 Zn at 2.799", "move_off_the_site_ang": 0.97, "bader_charge_e": -0.67, "gap_on_a_mesh_that_misses_the_band_edges_eV": 0.78}}, {"height_ang": -2.54, "segregation_energy_eV": {"r2SCAN": 0.001, "HSE06": 0.042, "PBEsol": 0.057}, "r2SCAN": {"without_the_guest": {"neighbours_ang": "1 Zn at 1.932, 2 Zn at 1.973, 1 Zn at 1.976", "bader_charge_e": -1.29}, "neighbours_ang": "1 Zn at 2.395, 1 Zn at 2.443, 2 Zn at 2.450", "move_off_the_site_ang": 0.16, "bader_charge_e": -0.63, "gap_on_a_mesh_that_misses_the_band_edges_eV": 0.72}}, {"height_ang": 4.15, "segregation_energy_eV": {"r2SCAN": 0.028}, "r2SCAN": {"without_the_guest": {"neighbours_ang": "2 Zn at 1.969, 2 Zn at 1.976", "bader_charge_e": -1.29}, "neighbours_ang": "1 Zn at 2.437, 1 Zn at 2.442, 1 Zn at 2.447, 1 Zn at 2.459", "move_off_the_site_ang": 0.12, "bader_charge_e": -0.67, "gap_on_a_mesh_that_misses_the_band_edges_eV": 0.77}}, {"height_ang": -5.77, "segregation_energy_eV": {"r2SCAN": -0.002}, "r2SCAN": {"without_the_guest": {"neighbours_ang": "3 Zn at 1.970, 1 Zn at 1.979", "bader_charge_e": -1.29}, "neighbours_ang": "3 Zn at 2.442, 1 Zn at 2.461", "move_off_the_site_ang": 0.13, "bader_charge_e": -0.67, "gap_on_a_mesh_that_misses_the_band_edges_eV": 0.79}}, {"height_ang": 10.62, "segregation_energy_eV": {"r2SCAN": 0.001}, "r2SCAN": {"without_the_guest": {"neighbours_ang": "3 Zn at 1.971, 1 Zn at 1.979", "bader_charge_e": -1.29}, "neighbours_ang": "3 Zn at 2.441, 1 Zn at 2.461", "move_off_the_site_ang": 0.14, "bader_charge_e": -0.67, "gap_on_a_mesh_that_misses_the_band_edges_eV": 0.82}}, {"height_ang": 12.24, "role": "the reference", "stands_at_eV": 0.0, "r2SCAN": {"without_the_guest": {"neighbours_ang": "3 Zn at 1.971, 1 Zn at 1.979", "bader_charge_e": -1.29}, "neighbours_ang": "3 Zn at 2.441, 1 Zn at 2.461", "move_off_the_site_ang": 0.14, "bader_charge_e": -0.67, "gap_on_a_mesh_that_misses_the_band_edges_eV": 0.82}}], "clean_fault_r2SCAN": {"energy_mJ_per_m2": 522, "expansion_along_the_normal_ang": 0.215, "volume_for_each_site_ang3": 11.92}, "perfect_crystal_r2SCAN": {"space_group": "P6_3mc (186)", "unstrained_cell_to_which_the_indices_refer": {"a_ang": 3.236, "b_ang": 3.236, "c_ang": 5.212, "alpha": 90.0, "beta": 90.0, "gamma": 120.0}, "bulk_modulus_at_fixed_shape_and_sites_GPa": 150, "unstrained_gap_eV": 1.26}, "structures_r2SCAN": {"about": "The atoms are those nearest the guest, in Å from it, with z along the fault's normal.", "cell_ang": [[10.423, 0.0, 0.0], [0.0, 11.208, 0.0], [-2.606, 0.0, 24.482]], "at_a_height_of_-0.93_ang": ["Sb 0.000 0.000 0.000", "Zn -0.913 -1.176 1.965", "Zn -0.829 0.180 -2.321", "Zn 2.314 -0.885 -0.370", "Zn -0.660 -2.616 -0.382", "Zn -0.647 2.691 -0.418", "O -0.067 2.063 -2.243", "O -0.063 2.844 1.559", "Zn 1.883 1.821 -2.013", "Zn -3.169 -0.881 -0.358", "O -0.074 -0.066 3.354", "O -0.065 -2.982 1.539", "O 2.777 -1.022 1.615", "O 2.725 0.021 -2.084", "O -2.855 -1.044 1.646", "O -2.804 0.024 -2.090", "Zn 1.889 -0.078 3.042", "Zn -0.671 1.789 3.048", "Zn 1.891 2.720 1.433"], "at_the_reference": ["Sb 0.000 0.000 0.000", "Zn -0.879 1.125 1.979", "Zn -0.880 1.124 -1.978", "Zn -0.871 -2.282 0.000", "Zn 2.461 0.003 0.001", "Zn -3.131 0.000 -0.001", "O 2.752 -1.973 0.000", "O 2.750 0.988 -1.715", "O 2.750 0.988 1.717", "O -0.097 2.940 1.753", "O -0.097 2.940 -1.753", "O -0.096 -2.974 1.698", "O -0.096 -2.974 -1.698", "O -0.099 0.026 3.442", "O -0.099 0.026 -3.442", "O -2.849 -1.994 -0.001", "O -2.856 0.993 1.732", "O -2.856 0.993 -1.735"]}, "run_times": ["r²SCAN relaxation of the perfect crystal, in the DFT code (4 atoms): 13 s on 8 vCPUs (AMD EPYC).", "a search of a boundary's structures on the learned potential PET-MAD (60 atoms): 88 s on 16 vCPUs (AMD EPYC).", "r²SCAN relaxation of a fault, with single points of it and of the perfect crystal, in the DFT code (60 atoms): 965 s on 16 vCPUs (Intel Xeon).", "a search of a guest's sites and forms on the learned potential PET-MAD (240 atoms): 222 s on 16 vCPUs (Intel Xeon).", "r²SCAN runs of the wide cell without a guest, in the DFT code, 2 runs (240 atoms): 38 to 194 s each on 16 vCPUs (AMD EPYC, Intel Xeon).", "r²SCAN relaxation and single point of a guest at one site, in the DFT code, 12 runs (240 atoms): 524 to 2,490 s each on 16 vCPUs (AMD EPYC, Intel Xeon).", "HSE06 single points on r²SCAN's structures, in the DFT code (240 atoms): 88 s on one H100.", "PBEsol search for the perfect crystal's volume, in the DFT code (4 atoms): 4 s on 8 vCPUs (AMD EPYC).", "PBEsol single points on r²SCAN's structures, in the DFT code, 3 runs (240 atoms): 293 to 595 s each on 16 vCPUs (AMD EPYC, Intel Xeon)."]}